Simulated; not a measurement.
{"film": "amorphous Ga–Sn oxide (Ga:Sn = 1:1)", "defect": "an oxygen vacancy", "series": "Oxygen vacancies in amorphous Ga–Sn oxide (Ga:Sn = 1:1), from site to site", "method": "Plane-wave PAW DFT in our DFT code, at the one k-point (¼, ¼, ¼) and at the film's own fixed lattice. r²SCAN found the structures, with the middle of a smooth cutoff at 330 eV in the searches and then at 540 eV. HSE06, DD-PBE0 and HISS are single points at those structures, at 510 eV. DD-PBE0 has 1/ε∞ = 0.279 of exact exchange, by the film's calculated ε∞, and HISS is a double range-separated hybrid. An even number of electrons was relaxed without spin, and then tested for a lower magnetic state in r²SCAN, but in the hybrids only at saddles with a narrow gap. \"HSE06, relaxed\" is no single point, but has each structure converged again in HSE06. At each charge DFT relaxed starting structures about the site, and for a full shell that stayed there a learned potential proposed more. The lowest form at the site was taken, which needn't be the lowest in the cell. Where hops were searched, it then settled, step by step, into any lower minimum that it reaches with its electrons kept, either over less than 0.2 eV or, if that minimum is no hop away, by a way no higher than its lowest hop. Values are for the settled form unless they say otherwise. A vacancy lies at that O site of the perfect film which is left over when all O are matched to those by the least movement, so it can move while trapped electrons stay on some of the same metals. An ionised one often settles at another site, and its main level then includes that move. Annealing, which wasn't done, would let an ionised one find lower sites and the glass close up further about it, and so raise its levels. Where no other start held two electrons, some moved metals or an O by 1 to 3 Å to make room for them, and how fast such a form arises is unknown. A hop moves an O or H by over 1.5 Å to another site, or changes what an H is bonded to. It keeps any trapped electrons at every minimum and saddle on its way, and in r²SCAN has a barrier back of at least 0.15 eV. Its barrier is r²SCAN's highest saddle over the start, with no zero-point energy or correction for images. Where it has several, those within 0.1 eV of that one were tested too, and some lower ones, as where its prefactor is large. Its rate adds the waiting time over any of them that lengthens the wait by a quarter or more in some method. An untested one may still be the slowest. A rate is along that one way, and counts no time in any minimum but the start. A hop's end may fall further. A single hop may be undone, so these aren't the activation energies of diffusion. Climbing-image nudged elastic bands (NEBs) ran towards the likeliest neighbouring minima. A saddle was sought at each hump, and any that converged was relaxed down both sides, until saddles, or NEBs with no hump, joined the two ends, or a few rounds had run. The lowest hops found are given, with each sort of end in turn. Rates are from harmonic transition-state theory with quantum modes and no thermal expansion, times Skodje and Truhlar's tunnelling factor for a parabolic barrier. A prefactor is one saddle's rate divided by exp(−barrier/kT), so it includes the zero-point energy, which the barrier leaves out. Every method's rate has r²SCAN's prefactor, in which any other mode within 15 cm⁻¹ of zero counts as 15. The modes are the whole cell's, at the lower cutoff. Structures and charges are r²SCAN's. A metal counts as bonded to O and to H within 2.35 and 2.2 Å for Ga and 2.6 and 2.35 Å for Sn. A bond to O is broken or made if it passes that by 0.15 Å on both sides. Coordinates are in Å from the O, the vacant site, the H or the middle of two H.", "film's_making": "The film is modelled by 6 cubic and periodic cells of 154 atoms, with no surface and no hydrogen of their own. They're fully oxidised (Ga at +3, Sn at +4), so no cation dopes them, and they have no carriers. A learned potential cooled each from a melt, at 30 K/ps from 1,900 to 700 K, at no pressure. Its cations began mixed at random, and cells so small can't show whether they would separate. r²SCAN relaxed the cells to zero pressure, though a cube keeps a shear stress, mostly of 1 to 2 GPa, and aged them: it put a vacancy (neutral, and +2) or a proton at each O, or a hydride beside each metal atom, relaxed, undid that and relaxed again, and kept forms that were over 0.04 eV lower with no O–O or metal–metal bond. A wider search can still find lower ones. A sputtered or ALD film isn't made so, and its structure may differ.", "known_errors": "A random sample of defects was repeated, across some tens of amorphous oxides of In or Sn with various other cations. At the same structures, 55 r²SCAN barriers differed in VASP by 0.04 eV (root mean square; 5% of their mean). Against the RPA at the same structures, 227 barriers differed by 14% of their mean in r²SCAN, 8% in HSE06, 7% in DD-PBE0 and 18% in HISS (root mean squares). On average r²SCAN's were 7% lower, and HISS's 7% higher. The following tests are of the same methods in amorphous In–Ga–Zn oxides, and not in this film. At 34 sites r²SCAN's search was repeated with twice the effort and another seed. Of their 50 lowest barriers, 37 stayed within 0.05 eV. The rest moved by a median of 24%, and three several-fold, mostly as the defect began in another form. At the full cutoff and with opposite finite differences, 12 hops' r²SCAN prefactors moved by 0.08 of a decade (root mean square; 20%), but the harmonic approximation itself wasn't tested. Converged again in cells eight times as large, in r²SCAN at the lower cutoff, 61 barriers moved by 0.10 eV (root mean square; 12% of their mean), and most where the defect rearranges the film widely. Nine more had saddles whose filled level lay over r²SCAN's conduction edge or within 0.3 eV of it, and at least four of those ionised. Even with their electrons kept at the defect, the nine fell by 25% on average (17% in HSE06 at those structures), and two by over 75%. ", "lab_check": "Nothing that this method gives for defects in this film has been checked against measurements. Against six measured amorphous oxides with Sn or Mg, HSE06's gaps were on average 31% too narrow, and HISS's and DD-PBE0's 12 and 15% off (root mean squares). What follows is of the same method in oxides of In, Ga and Zn alone. We found no measured barrier or rate that is known to be this defect's, so these values are unchecked. Models of films' anneals and transistors' drift that were built on like calculations have missed their tests against measurements.", "cell": {"atoms": "Ga28 Sn28 O98", "side_Å": 12.33, "film's_density_g/cm³": 5.95}, "site": "cell 4, site 136 (Ga2Sn), an O that was chosen at random, apart from its cell's others", "charges": [{"charge": "+2", "start": {"vacant_O_site_in_the_perfect_film,_which_isn't_the_chosen_one": {"its_metals_(and_how_many_O_each_has)": "Ga at 1.79 Å (4 O), Ga at 1.81 Å (4 O)", "Bader_charge_e": -1.29, "electron's_potential_energy_over_the_mean_at_O_eV": 1.23}}, "search": "22 relaxations at neighbouring places, 26 NEBs and 30 saddles", "hops": [{"hop": "the vacancy moves", "saddles_on_the_way": 1, "film's_change": {"furthest_move": "O by 1.62 Å", "move_over_0.5_Å": "4 O and 1 Ga", "bonds_broken": "1 Ga–O and 3 Sn–O", "bonds_made": "2 Ga–O"}, "saddle": {"its_unstable_mode_moves_most": "O", "moving_O's_metals": "Ga at 1.83 Å (5 O), Ga at 1.88 Å (4 O)", "atoms_within_3.5_Å_of_the_moving_O_xyz": "O 0.00 0.00 0.00; Ga -1.39 -0.76 -0.90; Ga 0.47 0.99 1.53; Ga 1.04 -1.70 1.30; O 2.05 -1.46 -0.27; O -2.16 0.94 1.27; O 0.24 -0.46 2.69; Ga 2.72 0.44 -0.52; O 2.39 0.69 1.35; O -1.28 0.64 -2.50; O 1.69 2.15 -0.97; O -0.53 -2.24 -1.79; O -2.22 -2.03 0.36; Sn 0.16 2.14 -2.24; O -0.16 2.68 1.61; Ga -1.82 2.56 0.46; Sn 1.56 -2.27 -2.02", "imaginary_wavenumber_cm⁻¹": 137}, "end": {"metals_about_the_emptied_site": "Ga2Sn"}, "end_over_the_start_eV": {"r²SCAN": 0.22, "HSE06": 0.14, "DD-PBE0": 0.12, "HISS": 0.03, "HSE06, relaxed": 0.13}, "barrier_eV": {"r²SCAN": 0.6, "HSE06": 0.65, "DD-PBE0": 0.66, "HISS": 0.72, "HSE06, relaxed": 0.65}, "barrier's_range_across_methods": {"eV": 0.12, "percent_of_their_mean": 18}, "zero-point_change_eV": -0.03, "rates": {"100 °C": {"prefactor_THz": 11.0, "log10_of_the_rate_per_second": {"r²SCAN": 4.9, "HSE06": 4.3, "DD-PBE0": 4.1, "HISS": 3.3, "HSE06, relaxed": 4.3}, "range_in_decades": 1.6}, "250 °C": {"prefactor_THz": 11.0, "log10_of_the_rate_per_second": {"r²SCAN": 7.2, "HSE06": 6.8, "DD-PBE0": 6.7, "HISS": 6.1, "HSE06, relaxed": 6.8}, "range_in_decades": 1.1}, "400 °C": {"prefactor_THz": 10.0, "log10_of_the_rate_per_second": {"r²SCAN": 8.5, "HSE06": 8.2, "DD-PBE0": 8.1, "HISS": 7.6, "HSE06, relaxed": 8.2}, "range_in_decades": 0.9}}}, {"hop": "the vacancy moves", "saddles_on_the_way": 2, "at_the_highest": "a rearrangement on the way", "film's_change": {"furthest_move": "O by 1.89 Å", "move_over_0.5_Å": "1 O, 1 Ga and 1 Sn", "bonds_broken": "2 Ga–O and 1 Sn–O", "bonds_made": "2 Ga–O and 1 Sn–O"}, "saddle": {"its_unstable_mode_moves_most": "Ga", "moving_O's_metals": "Ga at 1.84 Å (4 O), Sn at 2.06 Å (5 O)", "atoms_within_3.5_Å_of_the_moving_O_xyz": "O 0.00 0.00 0.00; Ga -1.46 -1.08 -0.26; Sn 1.72 0.64 0.94; Ga -0.20 0.20 -2.41; O -0.95 -1.46 -2.08; O 1.71 2.16 -0.36; O -3.00 0.07 -0.14; O 2.96 -0.73 0.00; O 1.95 -0.68 2.46; O 1.56 -0.06 -2.84; O -1.09 1.74 -2.52; O -0.73 3.30 -0.20; O -2.04 -2.68 0.34", "imaginary_wavenumber_cm⁻¹": 126}, "end": {"metals_about_the_emptied_site": "Ga2Sn"}, "end_over_the_start_eV": {"r²SCAN": 0.87, "HSE06": 0.98, "DD-PBE0": 1.03, "HISS": 1.21, "HSE06, relaxed": 0.97}, "barrier_eV": {"r²SCAN": 1.12, "HSE06": 1.2, "DD-PBE0": 1.24, "HISS": 1.38, "HSE06, relaxed": 1.2}, "barrier's_range_across_methods": {"eV": 0.27, "percent_of_their_mean": 22}, "zero-point_change_eV": -0.05, "rates": {"100 °C": {"prefactor_THz": 20.0, "log10_of_the_rate_per_second": {"r²SCAN": -1.8, "HSE06": -2.9, "DD-PBE0": -3.4, "HISS": -5.4, "HSE06, relaxed": -2.9}, "range_in_decades": 3.6}, "250 °C": {"prefactor_THz": 17.0, "log10_of_the_rate_per_second": {"r²SCAN": 2.5, "HSE06": 1.7, "DD-PBE0": 1.3, "HISS": -0.1, "HSE06, relaxed": 1.7}, "range_in_decades": 2.6}, "400 °C": {"prefactor_THz": 16.0, "log10_of_the_rate_per_second": {"r²SCAN": 4.8, "HSE06": 4.2, "DD-PBE0": 3.9, "HISS": 2.8, "HSE06, relaxed": 4.2}, "range_in_decades": 2.0}}}, {"hop": "the vacancy moves", "saddles_on_the_way": 2, "at_the_highest": "a rearrangement on the way", "film's_change": {"furthest_move": "O by 1.89 Å", "move_over_0.5_Å": "5 O, 1 Sn and 4 Ga", "bonds_broken": "5 Ga–O and 2 Sn–O", "bonds_made": "5 Ga–O and 2 Sn–O"}, "saddle": {"its_unstable_mode_moves_most": "Sn", "moving_O's_metals": "Ga at 1.86 Å (5 O), Ga at 1.94 Å (5 O), Ga at 1.99 Å (5 O)", "atoms_within_3.5_Å_of_the_moving_O_xyz": "O 0.00 0.00 0.00; Ga 0.25 -1.03 1.53; Ga -1.68 0.23 -0.95; Ga 0.02 1.75 0.93; O -1.04 2.05 -0.91; O -0.26 0.66 2.46; O -1.03 -0.99 -2.26; O -0.36 -2.72 0.65; O 1.92 1.91 0.87; O -2.71 -1.06 0.05; O 2.09 -0.74 1.96; Sn 0.96 -1.23 -2.71; Ga 2.47 2.09 -0.91; O -2.85 1.76 0.87", "imaginary_wavenumber_cm⁻¹": 90}, "end": {"metals_about_the_emptied_site": "Ga2Sn"}, "end_over_the_start_eV": {"r²SCAN": 0.99, "HSE06": 0.92, "DD-PBE0": 0.9, "HISS": 0.9, "HSE06, relaxed": 0.92}, "barrier_eV": {"r²SCAN": 1.24, "HSE06": 1.28, "DD-PBE0": 1.28, "HISS": 1.39, "HSE06, relaxed": 1.27}, "barrier's_range_across_methods": {"eV": 0.15, "percent_of_their_mean": 11}, "zero-point_change_eV": 0.01, "rates": {"100 °C": {"prefactor_THz": 1.9, "log10_of_the_rate_per_second": {"r²SCAN": -4.5, "HSE06": -4.9, "DD-PBE0": -5.1, "HISS": -6.5, "HSE06, relaxed": -4.9}, "range_in_decades": 2.0}, "250 °C": {"prefactor_THz": 2.1, "log10_of_the_rate_per_second": {"r²SCAN": 0.3, "HSE06": 0.0, "DD-PBE0": -0.1, "HISS": -1.1, "HSE06, relaxed": 0.1}, "range_in_decades": 1.4}, "400 °C": {"prefactor_THz": 2.1, "log10_of_the_rate_per_second": {"r²SCAN": 3.0, "HSE06": 2.8, "DD-PBE0": 2.7, "HISS": 1.9, "HSE06, relaxed": 2.8}, "range_in_decades": 1.1}}}]}, {"charge": "0", "start": {"vacant_O_site_in_the_perfect_film": {"its_metals_(and_how_many_O_each_has)": "Ga at 1.87 Å (4 O), Sn at 1.98 Å (5 O), Ga at 2.05 Å (5 O)", "Bader_charge_e": -1.32, "electron's_potential_energy_over_the_mean_at_O_eV": -0.14}, "trapped_electrons": {"of_the_highest_filled_level": "Sn with 5 O has 19% (and gains 0.73 e), Ga with 3 O has 16% (and gains 0.43 e)", "closest_of_those_metals": "Sn–Ga at 2.71 Å, against 3.23 in the perfect film"}}, "search": "14 relaxations at neighbouring places, 12 NEBs and 17 saddles", "ionising": "It can give electrons to the conduction band. In r²SCAN the lowest such way found has its top 0.67 eV over the start. That is only an upper bound, and has no rate, since the band lies well over its true edge at this k-point. That way is lower than any hop that was found at this charge, so in r²SCAN it would probably ionise first.", "hops": [{"hop": "the vacancy moves", "saddles_on_the_way": 2, "film's_change": {"furthest_move": "O by 2.15 Å", "move_over_0.5_Å": "5 O and 3 Ga", "bonds_broken": "2 Ga–O and 1 Sn–O", "bonds_made": "3 Ga–O and 1 Sn–O"}, "saddle": {"its_unstable_mode_moves_most": "O", "moving_O's_metals": "Ga at 1.86 Å (6 O), Sn at 1.90 Å (5 O)", "atoms_within_3.5_Å_of_the_moving_O_xyz": "O 0.00 0.00 0.00; Ga -1.20 1.01 1.01; Sn 1.61 -0.34 -0.96; O -0.07 0.91 2.59; O -0.65 2.69 0.48; O -2.29 -0.55 1.54; O 0.91 -0.01 -2.77; Sn -1.72 -1.64 -1.74; O 0.09 -2.19 1.98; O 1.64 -2.41 -0.52; Ga 0.74 -0.67 2.89; O 2.57 1.72 -0.97; O -3.15 1.13 -0.16", "imaginary_wavenumber_cm⁻¹": 99}, "end": {"trapped_electrons": {"of_the_highest_filled_level": "Sn with 4 O has 37% (and gains 0.99 e)"}, "metals_about_the_emptied_site": "GaSn2"}, "end_over_the_start_eV": {"r²SCAN": 0.4, "HSE06": 0.48, "DD-PBE0": 0.52, "HISS": 0.68, "HSE06, relaxed": 0.47}, "barrier_eV": {"r²SCAN": 1.21, "HSE06": 1.28, "DD-PBE0": 1.32, "HISS": 1.5, "HSE06, relaxed": 1.24}, "barrier's_range_across_methods": {"eV": 0.28, "percent_of_their_mean": 22}, "zero-point_change_eV": -0.04, "rates": {"100 °C": {"prefactor_THz": 330.0, "log10_of_the_rate_per_second": {"HSE06": -2.7, "DD-PBE0": -3.4, "HISS": -5.7, "HSE06, relaxed": -2.3}, "range_in_decades": 3.4}, "250 °C": {"prefactor_THz": 330.0, "log10_of_the_rate_per_second": {"HSE06": 2.2, "DD-PBE0": 1.8, "HISS": 0.1, "HSE06, relaxed": 2.5}, "range_in_decades": 2.4}, "400 °C": {"prefactor_THz": 330.0, "log10_of_the_rate_per_second": {"HSE06": 5.0, "DD-PBE0": 4.6, "HISS": 3.3, "HSE06, relaxed": 5.2}, "range_in_decades": 1.9}}, "notes": ["At the saddle, in r²SCAN, the highest filled level lies over the conduction edge or within 0.3 eV of it, so in a larger cell the band may take its electrons."]}], "notes": ["The search went on past any minimum in which its electrons stayed on the same two metals, or in the same lone pair of a Sn, Sb or Ge, and counted that as its own site."]}], "note_on_the_runs": "A run of rough relaxations has up to four, with the time of all and the steps of the longest.", "run_times": ["rough r²SCAN relaxations of a search, in our DFT code, 11 runs (153 atoms): 371 to 1,431 s each on 4 vCPUs (AMD EPYC, Intel Xeon).", "rough r²SCAN bands, with their saddles and descents, in our DFT code, 38 runs (153 atoms): 194 to 3,446 s each on 4 vCPUs (AMD EPYC, Intel Xeon).", "r²SCAN saddle search and single point, in our DFT code, 5 runs (153 atoms): 263 to 486 s each on 8 vCPUs (Intel Xeon).", "single points in HSE06, DD-PBE0, HISS, with the search for lower states, in our DFT code, 7 runs (153 atoms): 513 to 1,071 s each on 16 vCPUs (AMD EPYC, Intel Xeon).", "HSE06 saddle search and single point, in our DFT code, 4 runs (153 atoms): 487 to 2,154 s each on 16 vCPUs (AMD EPYC).", "r²SCAN relaxation and single point, in our DFT code, 4 runs (153 atoms): 135 to 381 s each on 8 vCPUs (AMD EPYC, Intel Xeon).", "HSE06 relaxation and single point, in our DFT code, 4 runs (153 atoms): 304 to 990 s each on 16 vCPUs (AMD EPYC, Intel Xeon).", "the whole cell's rough r²SCAN force constants, by finite differences, in our DFT code, 6 runs (153 atoms): 138 to 177 s each on one H100.", "single points in HSE06, DD-PBE0, HISS, with the search for lower states, in our DFT code (153 atoms): 1,816 s on 32 vCPUs (Intel Xeon)."]}